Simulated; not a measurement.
{"title": "Sc dissolved in tetragonal Mo₂N", "series": ["Guests in tetragonal Mo₂N, on the Mo site", "Sc in conducting nitrides, on a metal's site"], "method": "Plane-wave PAW DFT in our DFT code, in a neutral periodic cell of the ideal crystal, of fixed size, at 0 K, with no zero-point energy or spin–orbit coupling. The learned potential PET-OMat-S 1.0 proposed starting structures, and gives none of the values. r²SCAN relaxed them with quicker settings: a 2×2×2 k-mesh, a smearing of 0.2 eV, coarser grids, larger cores for a host's late metals, and plane waves that fade out around 390 eV. r²SCAN's energies are single points at those structures, on a 6×6×6 mesh (interpolated from a coarser one) with that cutoff at 510 eV and a search for lower electronic and magnetic states, and are extrapolated from a smearing of 0.1 eV to none. PBEsol, RPBE and optB86b-vdW gave single points on the coarse mesh, with spin only where r²SCAN has moments and with those structures stretched to each one's own lattice, and take r²SCAN's correction for the mesh.", "definitions": "A solution energy is that of putting one guest atom in the crystal, and is positive where that costs energy. The guest comes from hexagonal close-packed Sc. A removed host atom joins its own pure element (body-centred cubic Mo; N₂ gas), so energies for different sites aren't for one equilibrium. A relaxation volume is by how much the defect would swell the crystal at a fixed shape (which the bulk modulus also assumes), from the cell's pressure. The strain energy is roughly what that swelling would take off the solution energy, and hasn't been taken off.", "known_errors": "These solution energies haven't been checked against measurements. In tests, a final mesh 1.6 times as dense moved 9 solution energies by 0.03 eV on average (0.9% of their size, and 0.06 eV at most). Cells of twice the size moved 15 solution energies by 0.05 eV on average (1.4% of their size, and 0.19 eV at most). VASP in our DFT code's place moved 9 solution energies by 0.01 eV on average (0.3% of their size, and 0.03 eV at most).", "doubts": ["Some of these results are doubtful; see the notes after them."], "host": {"name": "tetragonal Mo₂N", "structure": "β-Mo₂N type, which is rock salt with ordered vacancies on half the nitrogen sites", "space_group": "I4_1/amd (141)", "r²SCAN lattice constants, Å": [4.254, 4.254, 7.929], "r²SCAN bulk modulus, GPa": 318, "supercell": "96 sites, at least 11.63 Å from their images", "formation energy, eV per atom": {"r²SCAN": -0.32, "PBEsol": -0.41, "RPBE": -0.14, "optB86b-vdW": -0.39}, "r²SCAN mean Bader charges, e": {"Mo": 0.79, "N": -1.57}}, "sites": {"on the Mo site": {"solution energy, eV": {"against pure Mo": {"r²SCAN": -2.56, "PBEsol": -2.28, "RPBE": -2.28, "optB86b-vdW": -2.38}}, "agreement": "r²SCAN, PBEsol, RPBE and optB86b-vdW put it from -2.56 to -2.28 eV, a spread of 11% of r²SCAN's value.", "in r²SCAN": {"guest's nearest atoms' distances, Å": {"N": [2.11, 2.14, 2.14]}, "guest's Bader charge, e": 1.55, "guest's Bader volume, Å³": 9.5, "guest's moment, μB": 0.0, "relaxation volume, Å³": 3.4, "those distances in the perfect crystal, Å": {"N": [2.09, 2.13, 2.13]}, "guest's distance from the site, Å": 0.01, "largest move of a host atom, Å": 0.22, "strain energy of the fixed cell, eV": 0.01, "atoms around the guest (x y z from it, Å)": "N 0.00 0.00 2.11; N 0.00 -2.14 0.05; N 0.00 2.14 0.06; Mo -2.29 0.00 -1.90; Mo 2.29 0.00 -1.90; Mo 0.00 2.17 -2.04; Mo -2.14 0.00 2.08; Mo 2.14 0.00 2.08; Mo 0.00 -2.17 -2.05; Mo 0.00 -2.15 2.15; Mo 0.00 2.14 2.16; Mo -2.13 2.20 0.29; Mo -2.13 -2.20 0.29; Mo 2.14 2.20 0.29; Mo 2.14 -2.20 0.29; N -2.13 2.10 -1.80; N -2.13 -2.10 -1.80; N 2.13 2.10 -1.80; N 2.13 -2.10 -1.80"}}}, "notes_on_the_results": {"doubts": ["With the quicker settings the perfect supercell distorts by itself, and gains 0.18 eV. Its defects may distort it differently, so their energies are uncertain by about that much.", "In r²SCAN this ideal crystal would gain by forming vacancies at any chemical potentials, so a real one probably differs from it, and nothing is given for an equilibrium.", "In r²SCAN the guest and a vacancy on the Mo sites still repel by 0.43 eV when 4.98 Å apart. If that comes from the cell's size, that site's solution, binding and activation energies are off by up to as much."]}, "run_times": ["r²SCAN relaxation of the perfect supercell, in our DFT code (96 atoms): 57 s on 16 vCPUs (AMD EPYC).", "r²SCAN single points at the full cutoff, on the fine mesh with a search for lower electronic states, and on the coarse mesh, in our DFT code (96 atoms): 766 s on 16 vCPUs (AMD EPYC).", "single points in PBEsol, RPBE, optB86b-vdW, in our DFT code (96 atoms): 130 s on 8 vCPUs (AMD EPYC).", "relaxations of a reference crystal or molecule in each functional, in our DFT code, 8 runs (1 to 6 atoms): 6 to 93 s each on 8 vCPUs (AMD EPYC).", "a search for single sites' forms with the learned potential PET-OMat-S 1.0, which only proposes structures (96 atoms): 63 s on 4 vCPUs (AMD EPYC).", "r²SCAN relaxations of one site, in our DFT code (96 atoms): 125 s on 8 vCPUs (Intel Xeon 6975P-C).", "r²SCAN single points at the full cutoff, on the fine mesh with a search for lower electronic states, and on the coarse mesh, in our DFT code (96 atoms): 42 s on one H100.", "single points in PBEsol, RPBE, optB86b-vdW, in our DFT code (96 atoms): 13 s on one H100."]}